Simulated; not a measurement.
{"property": "binding of a point defect to a dislocation", "host": "Rh", "host_structure": "fcc", "dislocation": "1/2⟨110⟩ edge dislocation", "burgers_vector": "1/2⟨110⟩, 2.67 Å long", "line": "⟨112⟩", "glide_plane": "{111}", "defect": "Ni in place of Rh", "series": ["Substitutes for Rh, and its vacancy, at the 1/2⟨110⟩ edge dislocation in Rh, by defect", "Ni in place of Rh at the dislocations of Rh, by dislocation", "Substitutional Ni at the 1/2⟨110⟩ edge dislocation in fcc elements, by host"], "definition": "The defect's energy in the perfect crystal less that at its best place found at the core, each over the same cell without it, so that a positive value means attraction. The defect is defined by the atoms added and removed, and may take any shape.", "cell": "A periodic cell of 744 atoms, 9.3 Å long along the line, has two straight dislocations of opposite sign. Each lies 24 Å from the nearest other, and the cell was strained to cancel its mean normal stresses across the line, which leaves shear stresses of up to 1.4 GPa. Like dislocations repeat every 42 Å on a glide plane, which makes a split or spread core narrower than a lone one. One dislocation takes the defect.", "method": "Plane-wave PAW DFT in our DFT code, at 0 K, with no vibrations or spin–orbit coupling. Every run has a cutoff of 330 eV (the middle of its fade, and below the program's default for many elements), with our DFT code's larger frozen core for Rh, and Gaussian smearing of 0.25 eV. PBEsol relaxed the structures, at its own lattice. The values in r²SCAN and RPBE are single points on those, scaled to each one's own volume. Each supercell's energy follows our DFT code's search for lower electronic states, magnetic ones included. The reference is a perfect supercell of 288 atoms with the same length along the line. Forces are under 0.02 eV/Å, with the atoms over 11 Å across the line from the defect held, on a 1×1×2 k-mesh that is shifted by a quarter step. Half-shifted meshes of 2×2×7 and 3×3×7 in the two cells, run from the same moments with no new search, change PBEsol's binding by +0.01 eV, which is added to each method's value. They also decide between places within 0.08 eV.", "search": "At the core the learned potential PET-OMat made 47 relaxations, from unlike sites and from random leaps. DFT relaxed 6 structures: the lowest of those and some sites picked for their strain or bonding. The perfect crystal was searched likewise, with 1 in DFT.", "known_errors": "This kind of calculation narrowly missed its check against measurements. r²SCAN gave 9 of 13 bindings within a factor of 1.5 (median error 18%), while H in Al, N in Fe, O in Ta and Ag in Al were 36 to 70% too weak. Differences between like cases had 13 of 16 signs right, but a median error of 53%, where 50% was allowed. That covers only the hosts Al, Fe, Ni, Cu, Ag, Ta and W. In a test with embedded-atom potentials, this cell bound a vacancy 16% more strongly in Al and 26% more strongly in Cu than a cell over twice as wide. In 5 DFT repeats, a line at least half as long again changed the binding by 0.015 eV (3%) on average. In 11 random cases, a search twice as wide and from another seed changed none by over 0.03 eV (3%). On nine bindings in Al, Cu, Mo and W, eight of them in smaller cells, r²SCAN in VASP differed by 0.012 eV (2%) on average, and by at most 0.035 eV (9%). On 27 in Al, Nb and Ta it differed by 0.029 eV (4%) on average, and most for Fe, whose moments differed too: by 0.12 eV (14%) in Ta, and by 0.23 eV in Nb, where our DFT code found no binding. In 58 tests of r²SCAN, PBEsol and RPBE on small cells, these settings gave forces within 0.5% of those at 600 eV with the default cores.", "doubts": ["Some of these results are doubtful; see the notes after them."], "binding_energy_eV": {"PBEsol": 0.39, "r²SCAN": 0.34, "RPBE": 0.32}, "agreement": "All find attraction. They span 0.07 eV, or 20% of their mean size.", "by_place": {"about": "PBEsol's binding at each unlike place that it relaxed, on the relaxations' mesh, plus the finer meshes' change of the best place's binding. So the other rows can be 0.1 eV off.", "columns": ["x from the core's middle (Å)", "y", "the clean site's volume (% over the crystal's)", "nearest atoms", "binding (eV)"], "rows": [[4.0, -1.0, -2.3, "11 Rh at 2.49–2.71 Å", 0.39], [2.7, -1.0, -2.1, "11 Rh at 2.49–2.70 Å", 0.38], [-4.9, -0.9, -2.3, "11 Rh at 2.49–2.70 Å", 0.37], [-3.7, -3.1, -3.2, "12 Rh at 2.55–2.70 Å", 0.21], [18.4, -0.3, 0.0, "12 Rh at 2.65–2.67 Å", 0.0, "between the dislocations"], [-4.2, 1.4, 7.6, "13 Rh at 2.55–3.14 Å", -0.02]]}, "structures_in_PBEsol": {"about": "Of the main states. Atoms are given in Å from the guest, with z along the line, and at the core y normal to {111}. The crystal's nearest neighbours are 2.67 Å apart. A Löwdin charge depends on its basis, and suits only a comparison of the two places.", "clean_core": {"atoms_unlike_the_crystal's_by_common_neighbour_analysis_in_4.63_ang_of_line": {"hcp": 10, "other": 8}}, "at_the_core": {"ang_from_the_core's_middle": 4.1, "side": "the extra half-plane's (compressed)", "clean_site's_Voronoi_volume_percent_over_the_crystal's": -2.3, "nearest_atoms": "11 Rh at 2.49–2.71 Å", "ang_off_its_site": 0.03, "host_atoms_that_moved_over_0.3_bonds": 0, "Lowdin_charge_e": 0.41, "moment_added_to_the_cell_muB": 0.0, "atoms": ["Ni 0.00 0.00 0.00", "Rh -2.48 0.06 -0.08", "Rh 2.49 0.13 0.10", "Rh -1.23 0.04 2.23", "Rh 1.25 0.06 -2.23", "Rh 0.57 2.23 1.10", "Rh -1.23 -2.15 -0.74", "Rh 1.33 -2.12 -0.69", "Rh -0.90 2.24 -1.10", "Rh 0.05 -2.15 1.59", "Rh -1.26 0.02 -2.37", "Rh 1.28 0.03 2.38", "Rh 2.02 2.33 -1.27", "Rh -2.36 2.26 1.24", "Rh -2.52 -2.17 1.56", "Rh 0.05 -2.16 -3.03", "Rh 2.63 -2.06 1.64"]}, "in_the_perfect_crystal": {"nearest_atoms": "12 Rh at 2.66 Å", "ang_off_its_site": 0.0, "host_atoms_that_moved_over_0.3_bonds": 0, "Lowdin_charge_e": 0.41, "moment_added_to_the_cell_muB": 0.0, "atoms": ["Ni 0.00 0.00 0.00", "Rh -2.66 0.00 0.00", "Rh 2.66 0.00 0.00", "Rh 1.33 -2.17 -0.77", "Rh 0.00 2.17 -1.53", "Rh 0.00 -2.17 1.53", "Rh -1.33 2.17 0.77", "Rh -1.33 0.00 -2.30", "Rh 1.33 0.00 2.30", "Rh -1.33 0.00 2.30", "Rh -1.33 -2.17 -0.77", "Rh 1.33 0.00 -2.30", "Rh 1.33 2.17 0.77", "Rh -2.67 2.18 -1.54", "Rh 2.67 2.18 -1.54", "Rh -2.67 -2.18 1.54", "Rh 2.67 -2.18 1.54", "Rh 0.00 2.18 3.09", "Rh 0.00 -2.18 -3.09"]}}, "notes_on_the_results": {"doubts": ["The defect's moment at the core is 1.9 μB in r²SCAN, but its structure was relaxed with 0.0.", "The defect's moment in the perfect crystal is 1.8 μB in r²SCAN, but its structure was relaxed with 0.0."]}, "run_times": ["PBEsol relaxation of the host alone in the dipole's cell, with a search for lower electronic states, in our DFT code (744 atoms): 226 s on one H200.", "a search of a defect's sites and shapes, with the learned potential PET-OMat, 2 runs (288 to 744 atoms): 49 to 119 s each on 16 vCPUs (Intel Xeon).", "PBEsol relaxation of the defect in the dipole's cell, with a search for lower electronic states, in our DFT code, 6 runs (744 atoms): 232 to 257 s each on one H100.", "PBEsol single point of the host alone in the dipole's cell, on a finer mesh, in our DFT code (744 atoms): 194 s on one H200.", "PBEsol single point of the defect in the dipole's cell, on a finer mesh, in our DFT code, which lacked memory, which ended unfinished, 3 runs: 3 to 4 s each on 32 vCPUs (Intel Xeon).", "PBEsol single point of the host alone in the dipole's cell, on a finer mesh, in our DFT code (744 atoms): 136 s on one H100.", "PBEsol single point of the defect in the dipole's cell, on a finer mesh, in our DFT code, 3 runs (744 atoms): 142 to 144 s each on one H100.", "r²SCAN single point of the defect in the dipole's cell, with a search for lower electronic states, in our DFT code (744 atoms): 448 s on one H100.", "r²SCAN single point of the host alone in the dipole's cell, with a search for lower electronic states, in our DFT code (744 atoms): 344 s on one H200.", "RPBE single point of the defect in the dipole's cell, with a search for lower electronic states, in our DFT code (744 atoms): 234 s on one H100.", "RPBE single point of the host alone in the dipole's cell, with a search for lower electronic states, in our DFT code (744 atoms): 210 s on one H200.", "PBEsol relaxation of the host alone in the perfect supercell, with a search for lower electronic states, in our DFT code (288 atoms): 783 s on 16 vCPUs (AMD EPYC).", "PBEsol relaxation of the defect in the perfect supercell, with a search for lower electronic states, in our DFT code (288 atoms): 2,189 s on 16 vCPUs (Intel Xeon).", "PBEsol single point of the host alone in the perfect supercell, on a finer mesh, in our DFT code (288 atoms): 35 s on one H200.", "PBEsol single point of the defect in the perfect supercell, on a finer mesh, in our DFT code (288 atoms): 36 s on one H100.", "r²SCAN single point of the defect in the perfect supercell, with a search for lower electronic states, in our DFT code (288 atoms): 2,014 s on 16 vCPUs (AMD EPYC).", "r²SCAN single point of the host alone in the perfect supercell, with a search for lower electronic states, in our DFT code (288 atoms): 1,391 s on 16 vCPUs (AMD EPYC).", "RPBE single point of the defect in the perfect supercell, with a search for lower electronic states, in our DFT code (288 atoms): 1,335 s on 16 vCPUs (AMD EPYC).", "RPBE single point of the host alone in the perfect supercell, with a search for lower electronic states, in our DFT code (288 atoms): 789 s on 16 vCPUs (AMD EPYC)."]}